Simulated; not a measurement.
{"material": "P2₁/m MoTe₂(001) on Fm-3m Mg₂Sn(111)", "family": "metals on semiconductors and insulators", "design": {"substrate": "Mg2Sn", "film": "MoTe2 P2_1/m", "fit": 1}, "method": "One abrupt interface between two stoichiometric slabs in vacuum, at 0 K, with the film strained to the substrate. Indices are on the axes of each space group's standard setting. Each crystal was relaxed beforehand in r²SCAN+rVV10 in VASP. The learned potential PET-MAD ranked its faces and endings, and with D3 chose the arrangement, and but for magnetic metals and some other magnets set the film's thinning and inner displacements and each slab's far face, which DFT holds as they are. r²SCAN+rVV10 in our DFT code (PAW, 480 eV, dipole correction) relaxed up to 6 Å on each side of the interface, and the same atoms of each slab alone, for up to three pairs of endings. The values are those of the pair with the highest work of separation less the cost of its two cuts, which is the potential's less what the bare slabs gain in DFT. Band edges are those of the unstrained bulk crystals in HSE06, plus any spin–orbit shift from r²SCAN in VASP, lined up by the atoms' potentials in each slab's middle, and followed to the interface along any field there.", "check_against_measurements": {"summary": "The barriers were compared with published measurements on 249 pairs, whatever face was measured and with a pair's two barriers related by its measured gap, and were 0.45 eV off for electrons and 0.53 for holes (root mean square), with the largest misses on wide gaps. Their differences between two substrates under one metal beat predicting none, though for electrons only narrowly without the gaps of over 5 eV, but those between two metals on one substrate didn't: they were 0.44 eV off against 0.38, though 70% of those measured at 0.2 eV or more had the right sign. The works were compared with those of 62 pairs, mostly from liquid drops on ceramics or glass and then raised by 28% (the median by which the solid metals' calculated surface energies exceed their liquids' measured surface tensions), and were 0.76 J/m² too high on average, most of all on nitrides, SiC and diamond, and their differences were worse than predicting none (1.04 against 0.54 J/m²). The dipole is unchecked. Where two metals' barriers were calculated to differ by 0.65 eV or more, the measured difference was typically a third of that, so a ranking of metals is the calculation's, and may not hold in real contacts. The 25 electron barriers that were calculated at 0.6 eV or less, with 1.5 eV or more for holes, were 0.5 eV too low on average. About a fifth of the library was added after this comparison: most of its magnets, ordered alloys and semimetals, every crystal of over 24 atoms, and those with Pr, Nd or a noble gas. Eleven electron barriers with those metals, seven of them Cr's, were then 0.77 eV off, or 0.43 without Cr on BN, which was 2.2 eV too low. Three more were stopped unfinished.", "properties": {"electron barrier": {"bar": "missed, with an error in a change of substrate of 0.63 eV, against a bar of 0.40 and 1.31 for predicting no change", "least_change_taken_as_resolved": "0.65 eV"}, "hole barrier": {"bar": "missed, with an error in a change of substrate of 0.80 eV, against a bar of 0.40 and 1.71 for predicting no change", "least_change_taken_as_resolved": "0.8 eV"}}, "failed": {"a barrier's change between two metals on one substrate": "an error of 0.44 eV, against a bar of 0.40 and 0.38 for predicting no change", "work of separation": "an error in a change of 1.04 J/m², against a bar of 0.45 and 0.54 for predicting no change"}}, "known_limit": "Against measurements of liquid metals on crystals with a gap, this method's works of separation did worse than predicting no change. They are those of ideal, clean faces, and can be many times the measured ones, above all on diamond, SiC and nitrides. Our DFT code often warns that a k-mesh, which is shifted off Γ, lacks the crystal's symmetry. For 107 bulk crystals with that warning, the HSE06 gaps were within 0.1 eV of VASP's. Its effect on the slabs is untested.", "warnings": ["Nothing tests how far the two crystals would react in time, or whether this interface could be grown. Other faces, endings or oxygen contents can give very different values."], "caution": "Some of these results are doubtful; see the notes after them.", "substrate": {"formula": "Mg2Sn", "space_group": "Fm-3m", "lattice_lengths_A": [6.737, 6.737, 6.737], "face": "(111)", "cells_in_the_ending": 1, "outer_planes_before_relaxing": "Mg, Sn at 1.0 Å, Mg at 1.9 Å", "on_the_relaxed_bare_face": "each element's outermost atom lies at a depth of 0.0 Å for Mg and 0.6 Å for Sn", "hse06_gap_eV": 0.04, "r2scan_rvv10_gap_without_spin_orbit_coupling_eV": 0.2, "spin_orbit_coupling_included": true, "bare_ionisation_energy_eV": 3.21, "bare_electron_affinity_eV": 3.17}, "film": {"formula": "MoTe2", "space_group": "P2_1/m", "lattice_lengths_A": [6.331, 3.497, 14.167], "face": "(001)", "cells_in_the_ending": 1, "outer_planes_before_relaxing": "Te, Te at 0.6 Å, Mo₂ at 2.1 Å", "on_the_relaxed_bare_face": "each element's outermost atom lies at a depth of 0.0 Å for Te and 1.9 Å for Mo", "note": "The lattice lengths are the unstrained crystal's, and the bare levels the strained film's.", "bare_work_function_eV": 4.76}, "fit": "6 cells of MoTe₂(001) on 7 of Mg₂Sn(111), with [1-30] along [2-31], in 137.6 Å² and 198 atoms; the film is strained by +4.0% and −0.4% in the plane and −2.7% along its normal", "values": {"electron_barrier_eV": 0.31, "hole_barrier_eV": -0.26, "work_of_separation_J_per_m2": 0.57, "shortest_distance_across_A": 2.91, "interface_dipole_eV": 1.28}, "standard_errors": {"work_of_separation_J_per_m2": 0.01, "electron_barrier_eV": 0.26, "hole_barrier_eV": 0.26, "interface_dipole_eV": 0.26, "shortest_distance_across_A": 0.01}, "definitions": {"electron_barrier_eV": "The substrate's conduction edge less the Fermi level.", "hole_barrier_eV": "The Fermi level less the substrate's valence edge.", "work_of_separation_J_per_m2": "The energy to part the interface into two relaxed slabs, with the film still strained.", "shortest_distance_across_A": "The shortest distance between an atom of the substrate and one of the film.", "interface_dipole_eV": "How far joining raises the film's levels against the substrate's, from where a common vacuum level puts them.", "standard_errors": "Rough allowances for tied endings, a field in a slab, charge in r²SCAN's bands or a semimetal's gap on the k-mesh. They aren't statistical, and leave out the method's own error."}, "search": ["the learned potential PET-MAD, with D3's dispersion, relaxed 64 placings of 2 pairs of endings, and has a work of separation of 0.72 J/m² for this one", "Mg₂Sn ends, before relaxing and in one cell of its face, in Mg, Sn at 1.0 Å, Mg at 1.9 Å", "MoTe₂ ends, before relaxing and in one cell of its face, in Te, Te at 0.6 Å, Mo₂ at 2.1 Å"], "other_endings": ["in the same DFT with MoTe₂ ending in another arrangement of the same planes, which ranks 0.01 J/m² behind: electron barrier 0.30 eV, hole barrier −0.26 eV, dipole +1.30 eV and work of separation 0.55 J/m², with a bare work function of 4.77 eV for MoTe₂ and Te–Mg nearest across (its joined cell's furthest atom, of Te, moved 0.78 Å; less sure, for charge in r²SCAN's own bands and a negative barrier)", "another pair of endings ties with the first, in this ranking or in the potential's alone, so its values could have come first"], "bonding": "shortest distance across 2.91 Å (Te–Mg, the film's atom first); contacts within 1.17 times their covalent radii and 0.7 Å of both atoms' shortest: Te–Mg 5.8 per nm² at 2.91–3.26 Å", "structure": {"cell_A": [[-2.382, 12.377, 0.0], [-9.528, -8.252, 0.0], [0.0, 0.0, 48.0]], "symbols": "Mg Sn Mg Mg Sn Mg Mg Sn Mg Mg Sn Mg Mg Sn Mg Mg Sn Mg Mg Sn Mg Mg Sn Mg Mg Sn Mg Mg Sn Mg Mg Sn Mg Mg Sn Mg Mg Sn Mg Mg Sn Mg Mg Sn Mg Mg Sn Mg Mg Sn Mg Mg Sn Mg Mg Sn Mg Mg Sn Mg Mg Sn Mg Mg Sn Mg Mg Sn Mg Mg Sn Mg Mg Sn Mg Mg Sn Mg Mg Sn Mg Mg Sn Mg Mg Sn Mg Mg Sn Mg Mg Sn Mg Mg Sn Mg Mg Sn Mg Mg Sn Mg Mg Sn Mg Mg Sn Mg Mg Sn Mg Mg Sn Mg Mg Sn Mg Mg Sn Mg Mg Sn Mg Mg Sn Mg Te Te Mo Mo Te Te Te Te Mo Mo Te Te Te Te Mo Mo Te Te Te Te Mo Mo Te Te Te Te Mo Mo Te Te Te Te Mo Mo Te Te Te Te Mo Mo Te Te Te Te Mo Mo Te Te Te Te Mo Mo Te Te Te Te Mo Mo Te Te Te Te Mo Mo Te Te Te Te Mo Mo Te Te", "substrate_atoms": 126, "positions_from_the_learned_potential_A": [[-7.14, -4.13, 6.76], [-4.76, -2.75, 7.41], [-7.14, -1.38, 8.5], [-4.76, -2.75, 10.38], [-7.15, -1.38, 11.39], [-7.15, -4.13, 12.36], [-7.15, -1.38, 14.31], [-7.15, -4.13, 15.28], [-4.76, -2.75, 16.25], [-7.15, -4.13, 18.2], [-4.76, -2.75, 19.17], [-7.15, -1.38, 20.14], [-4.76, -2.75, 22.09], [-7.15, -1.38, 23.06], [-7.14, -4.13, 24.04], [-7.1, -1.36, 25.99], [-7.09, -4.14, 26.88], [-4.78, -2.75, 27.97], [-9.53, -0.0, 6.76], [-7.15, 1.37, 7.41], [-9.53, 2.75, 8.5], [-7.14, 1.37, 10.38], [-9.53, 2.75, 11.39], [-9.53, -0.0, 12.36], [-9.53, 2.75, 14.31], [-9.53, -0.0, 15.28], [-7.15, 1.38, 16.25], [-9.53, -0.0, 18.2], [-7.15, 1.38, 19.17], [-9.53, 2.75, 20.14], [-7.15, 1.38, 22.09], [-9.53, 2.75, 23.06], [-9.53, 0.0, 24.07], [-9.49, 2.75, 26.03], [-9.5, 0.0, 26.95], [-7.17, 1.23, 28.19], [-4.76, -0.0, 6.76], [-2.38, 1.37, 7.41], [-4.76, 2.75, 8.5], [-2.38, 1.37, 10.38], [-4.76, 2.75, 11.39], [-4.76, -0.0, 12.36], [-4.76, 2.75, 14.31], [-4.76, -0.0, 15.28], [-2.38, 1.38, 16.25], [-4.76, -0.0, 18.2], [-2.38, 1.38, 19.17], [-4.76, 2.75, 20.14], [-2.38, 1.38, 22.09], [-4.76, 2.75, 23.06], [-4.77, 0.01, 24.11], [-4.77, 2.75, 26.08], [-4.78, 0.01, 27.01], [-2.32, 1.39, 28.08], [-7.14, 4.13, 6.76], [-4.76, 5.5, 7.41], [-7.14, 6.87, 8.5], [-4.76, 5.5, 10.38], [-7.15, 6.88, 11.39], [-7.15, 4.13, 12.36], [-7.15, 6.88, 14.31], [-7.15, 4.13, 15.28], [-4.76, 5.5, 16.25], [-7.15, 4.13, 18.2], [-4.76, 5.5, 19.17], [-7.15, 6.88, 20.14], [-4.76, 5.5, 22.09], [-7.15, 6.88, 23.06], [-7.15, 4.12, 24.1], [-7.09, 6.85, 26.01], [-7.14, 4.11, 26.99], [-4.8, 5.64, 28.27], [-11.91, 4.13, 6.76], [-9.53, 5.5, 7.41], [-9.53, -5.5, 8.5], [-9.53, 5.5, 10.38], [-9.53, -5.5, 11.39], [0.0, 0.0, 12.36], [-9.53, -5.5, 14.31], [0.0, 0.0, 15.28], [-9.53, 5.5, 16.25], [0.0, 0.0, 18.2], [-9.53, 5.5, 19.17], [-9.53, -5.5, 20.14], [-9.53, 5.5, 22.09], [-9.53, -5.5, 23.06], [-11.91, 4.13, 24.1], [-9.54, -5.5, 26.03], [-9.52, -8.23, 26.98], [-9.5, 5.52, 27.85], [-2.38, 4.13, 6.76], [-9.53, -2.75, 7.41], [-2.38, 6.87, 8.5], [-9.53, -2.75, 10.38], [-2.38, 6.88, 11.39], [-2.38, 4.13, 12.36], [-2.38, 6.88, 14.31], [-2.38, 4.13, 15.28], [-9.53, -2.75, 16.25], [-2.38, 4.13, 18.2], [-9.53, -2.75, 19.17], [-2.38, 6.88, 20.14], [-9.53, -2.75, 22.09], [-2.38, 6.88, 23.06], [-2.39, 4.12, 24.14], [-2.42, 6.87, 26.05], [-2.43, 4.14, 27.1], [-9.48, -2.76, 27.71], [-4.76, 8.25, 6.76], [-2.38, 9.63, 7.41], [-2.38, -1.38, 8.5], [-2.38, 9.63, 10.38], [-2.38, -1.38, 11.39], [-4.76, 8.25, 12.36], [-2.38, -1.38, 14.31], [-4.76, 8.25, 15.28], [-2.38, 9.63, 16.25], [-4.76, 8.25, 18.2], [-2.38, 9.63, 19.17], [-2.38, -1.38, 20.14], [-2.38, 9.63, 22.09], [-2.38, -1.38, 23.06], [-4.76, 8.26, 24.1], [-2.4, -1.35, 26.05], [-4.77, 8.27, 26.99], [-2.35, 9.63, 27.85], [-1.09, 3.09, 41.24], [-9.4, -1.7, 40.64], [-2.76, 4.05, 39.31], [-9.38, -4.09, 39.1], [-2.73, 1.67, 37.81], [-1.51, 5.13, 37.19], [-4.26, 2.77, 34.62], [-10.18, -4.73, 33.96], [-2.62, 1.94, 32.69], [-10.09, -2.46, 32.38], [-2.47, 4.17, 31.09], [-8.53, -3.3, 30.38], [-5.85, -1.04, 41.24], [-4.64, 2.42, 40.64], [-7.52, -0.07, 39.31], [-4.61, 0.03, 39.1], [-7.5, -2.46, 37.81], [-6.28, 1.0, 37.19], [-8.79, -1.22, 34.31], [-5.25, -0.63, 33.74], [-7.09, -2.32, 32.41], [-5.55, 1.86, 32.41], [-7.35, 0.17, 31.03], [-3.76, 0.75, 30.63], [-10.62, 4.47, 41.24], [-7.02, -4.46, 40.64], [-0.37, 1.3, 39.31], [-9.38, 5.54, 39.1], [-2.73, 11.29, 37.81], [-8.66, -5.87, 37.19], [-1.68, 0.04, 34.4], [-10.05, 4.9, 33.74], [-2.32, 11.37, 32.5], [-7.97, -5.03, 32.35], [-9.8, -6.8, 31.14], [-8.65, 6.18, 30.55], [-5.85, 8.59, 41.24], [-2.26, -0.33, 40.64], [-5.14, -2.82, 39.31], [-4.61, 9.66, 39.1], [-7.5, 7.17, 37.81], [-3.9, -1.75, 37.19], [-6.6, -4.03, 34.44], [-5.44, 8.97, 33.91], [-7.41, 7.49, 32.47], [-2.84, -1.19, 32.33], [-4.82, -2.67, 30.87], [-3.6, 10.35, 30.39], [-8.24, 1.72, 41.24], [-7.02, 5.17, 40.64], [-9.9, 2.68, 39.31], [-6.99, 2.79, 39.1], [-9.88, 0.29, 37.81], [-8.66, 3.75, 37.19], [-11.34, 1.41, 34.51], [-7.82, 2.15, 33.92], [-9.75, 0.61, 32.51], [-7.65, 4.34, 32.31], [-9.62, 2.82, 30.88], [-6.0, 3.55, 30.35], [-3.47, 5.84, 41.24], [-2.26, 9.3, 40.64], [-5.14, 6.8, 39.31], [-2.23, 6.91, 39.1], [-5.11, 4.42, 37.81], [-3.9, 7.88, 37.19], [-6.52, 5.64, 34.33], [-2.94, 6.21, 33.87], [-4.73, 4.47, 32.58], [-3.13, 8.61, 32.4], [-4.97, 6.87, 31.11], [-10.98, -0.67, 30.53]], "relaxed_positions_A": [[-7.14, -4.13, 6.76], [-4.76, -2.75, 7.41], [-7.14, -1.38, 8.5], [-4.76, -2.75, 10.38], [-7.15, -1.38, 11.39], [-7.15, -4.13, 12.36], [-7.15, -1.38, 14.31], [-7.15, -4.13, 15.28], [-4.76, -2.75, 16.25], [-7.15, -4.13, 18.2], [-4.76, -2.75, 19.17], [-7.15, -1.38, 20.14], [-4.76, -2.75, 22.09], [-7.15, -1.38, 23.06], [-7.14, -4.12, 24.04], [-7.1, -1.37, 25.98], [-7.09, -4.13, 26.9], [-4.79, -2.74, 28.04], [-9.53, -0.0, 6.76], [-7.15, 1.37, 7.41], [-9.53, 2.75, 8.5], [-7.14, 1.37, 10.38], [-9.53, 2.75, 11.39], [-9.53, 0.0, 12.36], [-9.53, 2.75, 14.31], [-9.53, 0.0, 15.28], [-7.15, 1.38, 16.25], [-9.53, 0.0, 18.2], [-7.15, 1.38, 19.17], [-9.53, 2.75, 20.14], [-7.15, 1.38, 22.09], [-9.53, 2.75, 23.06], [-9.53, 0.01, 24.05], [-9.48, 2.76, 26.01], [-9.5, 0.01, 26.93], [-7.2, 1.31, 28.15], [-4.76, -0.0, 6.76], [-2.38, 1.37, 7.41], [-4.76, 2.75, 8.5], [-2.38, 1.37, 10.38], [-4.76, 2.75, 11.39], [-4.76, 0.0, 12.36], [-4.76, 2.75, 14.31], [-4.76, 0.0, 15.28], [-2.38, 1.38, 16.25], [-4.76, 0.0, 18.2], [-2.38, 1.38, 19.17], [-4.76, 2.75, 20.14], [-2.38, 1.38, 22.09], [-4.76, 2.75, 23.06], [-4.77, 0.01, 24.09], [-4.77, 2.74, 26.06], [-4.8, 0.01, 27.01], [-2.36, 1.39, 28.04], [-7.14, 4.13, 6.76], [-4.76, 5.5, 7.41], [-7.14, 6.87, 8.5], [-4.76, 5.5, 10.38], [-7.15, 6.88, 11.39], [-7.15, 4.13, 12.36], [-7.15, 6.88, 14.31], [-7.15, 4.13, 15.28], [-4.76, 5.5, 16.25], [-7.15, 4.13, 18.2], [-4.76, 5.5, 19.17], [-7.15, 6.88, 20.14], [-4.76, 5.5, 22.09], [-7.15, 6.88, 23.06], [-7.15, 4.13, 24.07], [-7.09, 6.86, 26.0], [-7.12, 4.12, 26.97], [-4.81, 5.64, 28.23], [-11.91, 4.13, 6.76], [-9.53, 5.5, 7.41], [-9.53, -5.5, 8.5], [-9.53, 5.5, 10.38], [-9.53, -5.5, 11.39], [0.0, 0.0, 12.36], [-9.53, -5.5, 14.31], [0.0, 0.0, 15.28], [-9.53, 5.5, 16.25], [0.0, 0.0, 18.2], [-9.53, 5.5, 19.17], [-9.53, -5.5, 20.14], [-9.53, 5.5, 22.09], [-9.53, -5.5, 23.06], [-11.91, 4.13, 24.09], [-9.53, -5.5, 26.03], [-9.52, -8.22, 27.0], [-9.49, 5.52, 27.85], [-2.38, 4.13, 6.76], [-9.53, -2.75, 7.41], [-2.38, 6.87, 8.5], [-9.53, -2.75, 10.38], [-2.38, 6.88, 11.39], [-2.38, 4.13, 12.36], [-2.38, 6.88, 14.31], [-2.38, 4.13, 15.28], [-9.53, -2.75, 16.25], [-2.38, 4.13, 18.2], [-9.53, -2.75, 19.17], [-2.38, 6.88, 20.14], [-9.53, -2.75, 22.09], [-2.38, 6.88, 23.06], [-2.4, 4.13, 24.12], [-2.42, 6.87, 26.04], [-2.43, 4.14, 27.1], [-9.49, -2.74, 27.75], [-4.76, 8.25, 6.76], [-2.38, 9.63, 7.41], [-2.38, -1.38, 8.5], [-2.38, 9.63, 10.38], [-2.38, -1.38, 11.39], [-4.76, 8.25, 12.36], [-2.38, -1.38, 14.31], [-4.76, 8.25, 15.28], [-2.38, 9.63, 16.25], [-4.76, 8.25, 18.2], [-2.38, 9.63, 19.17], [-2.38, -1.38, 20.14], [-2.38, 9.63, 22.09], [-2.38, -1.38, 23.06], [-4.77, 8.26, 24.08], [-2.41, -1.35, 26.04], [-4.78, 8.28, 26.99], [-2.36, 9.65, 27.79], [-0.99, 2.97, 41.34], [-9.31, -1.83, 40.74], [-2.66, 3.93, 39.41], [-9.28, -4.21, 39.21], [-2.63, 1.54, 37.91], [-1.42, 5.0, 37.29], [-4.15, 2.69, 34.62], [-10.08, -4.86, 33.96], [-2.54, 1.81, 32.69], [-10.08, -2.49, 32.42], [-2.4, 4.08, 31.11], [-8.51, -3.43, 30.42], [-5.76, -1.16, 41.34], [-4.54, 2.3, 40.74], [-7.42, -0.2, 39.41], [-4.51, -0.09, 39.21], [-7.4, -2.58, 37.91], [-6.18, 0.88, 37.29], [-8.74, -1.38, 34.47], [-5.18, -0.74, 33.78], [-7.16, -2.33, 32.48], [-5.4, 1.73, 32.41], [-7.2, 0.07, 31.0], [-3.63, 0.62, 30.61], [-10.52, 4.34, 41.34], [-6.92, -4.58, 40.74], [-0.28, 1.18, 39.41], [-9.28, 5.41, 39.21], [-2.63, 11.17, 37.91], [-8.56, -6.0, 37.29], [-1.59, -0.1, 34.42], [-9.95, 4.77, 33.76], [-2.25, 11.22, 32.52], [-7.85, -5.12, 32.36], [-9.68, -6.92, 31.15], [-8.55, 6.05, 30.54], [-5.76, 8.47, 41.34], [-2.16, -0.45, 40.74], [-5.04, -2.95, 39.41], [-4.51, 9.54, 39.21], [-7.4, 7.05, 37.91], [-3.8, -1.87, 37.29], [-6.5, -4.1, 34.45], [-5.32, 8.83, 33.88], [-7.31, 7.33, 32.51], [-2.73, -1.31, 32.33], [-4.77, -2.77, 30.98], [-3.51, 10.18, 30.41], [-8.14, 1.59, 41.34], [-6.92, 5.05, 40.74], [-9.8, 2.55, 39.41], [-6.9, 2.66, 39.21], [-9.78, 0.17, 37.91], [-8.56, 3.63, 37.29], [-11.17, 1.29, 34.5], [-7.69, 1.99, 33.93], [-9.56, 0.33, 32.55], [-7.54, 4.2, 32.31], [-9.5, 2.66, 30.94], [-5.9, 3.39, 30.34], [-3.38, 5.72, 41.34], [-2.16, 9.17, 40.74], [-5.04, 6.68, 39.41], [-2.13, 6.79, 39.21], [-5.02, 4.3, 37.91], [-3.8, 7.76, 37.29], [-6.46, 5.49, 34.38], [-2.91, 6.07, 33.94], [-4.72, 4.37, 32.59], [-2.92, 8.42, 32.39], [-4.85, 6.78, 31.08], [-10.87, -0.81, 30.47]], "largest_force_eV_per_A": 0.059}, "notes_on_the_results": {"warnings": ["r²SCAN all but closes Mg₂Sn's gap, so its edges are less sure.", "The Fermi level has reached r²SCAN's own valence band, whose carriers hold it back, so the barriers are less sure. The edges are read just behind the relaxed atoms.", "A negative barrier's size isn't reliable, since the edges were corrected after the charge had settled, and the k-mesh misses the band's extremum. It means that there is little or no barrier, and that the other is about the gap.", "MoTe₂ has few states at its Fermi level, which its faces, strain or doping can therefore move, and it's calculated without spin–orbit coupling."]}, "run_times": ["structure search with the learned potential PET-MAD and D3 (198 atoms): 347 s on 16 vCPUs (AMD EPYC).", "r²SCAN+rVV10 potentials and edges of a bulk crystal in our DFT code (3 atoms): 4 s on 16 vCPUs (AMD EPYC).", "HSE06 band edges of a bulk crystal in our DFT code (3 atoms): 6 s on 16 vCPUs (AMD EPYC).", "r²SCAN+rVV10 relaxation of a slab in our DFT code, 7 runs (72 to 198 atoms): 184 to 4,033 s each on 16 vCPUs (Intel Xeon).", "r²SCAN+rVV10 single point of a slab in our DFT code, 2 runs (198 atoms): 389 to 619 s each on 60 vCPUs (AMD EPYC).", "r²SCAN+rVV10 single point of a slab in our DFT code, 3 runs (72 to 126 atoms): 124 to 348 s each on 16 vCPUs (Intel Xeon)."]}